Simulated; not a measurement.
{"series": "Diffusion of Cl along grain boundaries of Ag (fcc)", "what_changes": "the boundary", "about": "These values are gathered from the members' own records, and the series may have further members that aren't given here. A pair of members is compared in the methods that have both. The methods disagree on it if two put it in opposite orders, each by more than any stated margin, and it's otherwise too close to tell if one is within that margin. Signs are counted likewise. A percentage is null where the mean size is within the margin. Agreement between methods doesn't show that they're right.", "quantities": [{"quantity": "activation energy in the easiest direction, in eV", "methods_and_checks": ["r²SCAN forms and saddles in the DFT code, from a learned potential's search, with the other methods as single points on those structures, scaled to their own lattices. They're at 0 K, with one defect in a small periodic cell. Each activation energy counts from the lowest state in its own cell, so a boundary that binds the mover can have a higher one than the crystal and still carry more. H, B, C, N and O were made to travel only as interstitials. This sort missed its lab check, of activation energies in metals. Differences between guests in one metal were off by 0.41 eV, or 148% of their measured size. Differences between metals' self-diffusion were off by 0.50 eV, or 54% of their measured size. Most guests' measurements are of the triple product, which includes segregation, and were compared with the route's top over the guest in the perfect crystal. The median of three of our higher-energy boundaries stood for a polycrystal. Each was taken in its easiest direction, though a real polycrystal needs the harder ones too."], "members": [{"member": "Σ11 (113)[1-10] symmetric tilt boundary", "r²SCAN": 0.91, "PBEsol": 1.05, "RPBE": 0.7}, {"member": "Σ5 (310)[001] symmetric tilt boundary", "r²SCAN": 0.63, "PBEsol": 0.67, "RPBE": 0.61}, {"member": "Σ5 (210)[001] symmetric tilt boundary", "note": "For Cl in place of Ag, with one Ag vacancy, at the boundary: in this narrow cell it can travel through its periodic image, by a closed row of displaced atoms or by leaving a part of itself behind, which is no lone defect's route. Such forms, and the hops whose proposed paths do so, were set aside. For Cl in place of Ag, with one Ag vacancy, at the boundary: its highest hop along [1-20] moves 3 atoms at once, by 6.5 Å in all, in a cell only 8.2 Å wide, so its barrier may depend on that width. For Cl as an interstitial, or on a site beside an interstitial Ag atom, at the boundary: in this narrow cell it can travel through its periodic image, by a closed row of displaced atoms or by leaving a part of itself behind, which is no lone defect's route. Such forms, and the hops whose proposed paths do so, were set aside. ", "r²SCAN": 0.67, "PBEsol": 0.74, "RPBE": 0.52}], "agreement": {"margin": 0.05, "all methods": {"on_each_member's_sign": {"agree": 3, "disagree": 0}, "on_each_pair's_order": {"agree": 2, "disagree": 1}}, "PBEsol against r²SCAN": {"on_each_member's_sign": {"agree": 3, "disagree": 0}, "on_each_pair's_order": {"agree": 2, "disagree": 0, "too_close_to_tell": 1}, "mean_difference": 0.0833, "mean_absolute_difference_as_percent_of_the_mean_size": 11.3, "mean_absolute_difference_in_changes_between_members_as_percent_of_their_mean_size": 35.7}, "RPBE against r²SCAN": {"on_each_member's_sign": {"agree": 3, "disagree": 0}, "on_each_pair's_order": {"agree": 2, "disagree": 0, "too_close_to_tell": 1}, "mean_difference": -0.127, "mean_absolute_difference_as_percent_of_the_mean_size": 17.2, "mean_absolute_difference_in_changes_between_members_as_percent_of_their_mean_size": 67.9}}}, {"quantity": "segregation energy of the lowest state, in eV (negative where it's bound)", "methods_and_checks": ["r²SCAN forms and saddles in the DFT code, from a learned potential's search, with the other methods as single points on those structures, scaled to their own lattices. They're at 0 K, with one defect in a small periodic cell. Each activation energy counts from the lowest state in its own cell, so a boundary that binds the mover can have a higher one than the crystal and still carry more. H, B, C, N and O were made to travel only as interstitials. This sort missed its lab check, of activation energies in metals. Differences between guests in one metal were off by 0.41 eV, or 148% of their measured size. Differences between metals' self-diffusion were off by 0.50 eV, or 54% of their measured size. Most guests' measurements are of the triple product, which includes segregation, and were compared with the route's top over the guest in the perfect crystal. The median of three of our higher-energy boundaries stood for a polycrystal. Each was taken in its easiest direction, though a real polycrystal needs the harder ones too."], "members": [{"member": "Σ11 (113)[1-10] symmetric tilt boundary", "r²SCAN": -0.2, "PBEsol": -0.24, "RPBE": -0.19}, {"member": "Σ5 (310)[001] symmetric tilt boundary", "r²SCAN": -0.65, "PBEsol": -0.67, "RPBE": -0.63}, {"member": "Σ5 (210)[001] symmetric tilt boundary", "note": "For Cl in place of Ag, with one Ag vacancy, at the boundary: in this narrow cell it can travel through its periodic image, by a closed row of displaced atoms or by leaving a part of itself behind, which is no lone defect's route. Such forms, and the hops whose proposed paths do so, were set aside. For Cl in place of Ag, with one Ag vacancy, at the boundary: its highest hop along [1-20] moves 3 atoms at once, by 6.5 Å in all, in a cell only 8.2 Å wide, so its barrier may depend on that width. For Cl as an interstitial, or on a site beside an interstitial Ag atom, at the boundary: in this narrow cell it can travel through its periodic image, by a closed row of displaced atoms or by leaving a part of itself behind, which is no lone defect's route. Such forms, and the hops whose proposed paths do so, were set aside. ", "r²SCAN": -0.64, "PBEsol": -0.67, "RPBE": -0.59}], "agreement": {"margin": 0.05, "all methods": {"on_each_member's_sign": {"agree": 3, "disagree": 0}, "on_each_pair's_order": {"agree": 2, "disagree": 0, "too_close_to_tell": 1}}, "PBEsol against r²SCAN": {"on_each_member's_sign": {"agree": 3, "disagree": 0}, "on_each_pair's_order": {"agree": 2, "disagree": 0, "too_close_to_tell": 1}, "mean_difference": -0.03, "mean_absolute_difference_as_percent_of_the_mean_size": 6.0, "mean_absolute_difference_in_changes_between_members_as_percent_of_their_mean_size": 4.4}, "RPBE against r²SCAN": {"on_each_member's_sign": {"agree": 3, "disagree": 0}, "on_each_pair's_order": {"agree": 2, "disagree": 0, "too_close_to_tell": 1}, "mean_difference": 0.0267, "mean_absolute_difference_as_percent_of_the_mean_size": 5.4, "mean_absolute_difference_in_changes_between_members_as_percent_of_their_mean_size": 8.9}}}, {"quantity": "activation energy in the easiest direction less the perfect crystal's, in eV", "methods_and_checks": ["r²SCAN forms and saddles in the DFT code, from a learned potential's search, with the other methods as single points on those structures, scaled to their own lattices. They're at 0 K, with one defect in a small periodic cell. Each activation energy counts from the lowest state in its own cell, so a boundary that binds the mover can have a higher one than the crystal and still carry more. H, B, C, N and O were made to travel only as interstitials. This sort missed its lab check, of activation energies in metals. Differences between guests in one metal were off by 0.41 eV, or 148% of their measured size. Differences between metals' self-diffusion were off by 0.50 eV, or 54% of their measured size. Most guests' measurements are of the triple product, which includes segregation, and were compared with the route's top over the guest in the perfect crystal. The median of three of our higher-energy boundaries stood for a polycrystal. Each was taken in its easiest direction, though a real polycrystal needs the harder ones too."], "members": [{"member": "Σ11 (113)[1-10] symmetric tilt boundary", "r²SCAN": -0.24, "PBEsol": -0.36, "RPBE": -0.21}, {"member": "Σ5 (310)[001] symmetric tilt boundary", "r²SCAN": -0.52, "PBEsol": -0.74, "RPBE": -0.31}, {"member": "Σ5 (210)[001] symmetric tilt boundary", "note": "For Cl in place of Ag, with one Ag vacancy, at the boundary: in this narrow cell it can travel through its periodic image, by a closed row of displaced atoms or by leaving a part of itself behind, which is no lone defect's route. Such forms, and the hops whose proposed paths do so, were set aside. For Cl in place of Ag, with one Ag vacancy, at the boundary: its highest hop along [1-20] moves 3 atoms at once, by 6.5 Å in all, in a cell only 8.2 Å wide, so its barrier may depend on that width. For Cl as an interstitial, or on a site beside an interstitial Ag atom, at the boundary: in this narrow cell it can travel through its periodic image, by a closed row of displaced atoms or by leaving a part of itself behind, which is no lone defect's route. Such forms, and the hops whose proposed paths do so, were set aside. ", "r²SCAN": -0.48, "PBEsol": -0.67, "RPBE": -0.39}], "agreement": {"margin": 0.05, "all methods": {"on_each_member's_sign": {"agree": 3, "disagree": 0}, "on_each_pair's_order": {"agree": 2, "disagree": 1}}, "PBEsol against r²SCAN": {"on_each_member's_sign": {"agree": 3, "disagree": 0}, "on_each_pair's_order": {"agree": 2, "disagree": 0, "too_close_to_tell": 1}, "mean_difference": -0.177, "mean_absolute_difference_as_percent_of_the_mean_size": 42.7, "mean_absolute_difference_in_changes_between_members_as_percent_of_their_mean_size": 35.7}, "RPBE against r²SCAN": {"on_each_member's_sign": {"agree": 3, "disagree": 0}, "on_each_pair's_order": {"agree": 2, "disagree": 0, "too_close_to_tell": 1}, "mean_difference": 0.11, "mean_absolute_difference_as_percent_of_the_mean_size": 26.6, "mean_absolute_difference_in_changes_between_members_as_percent_of_their_mean_size": 64.3}}}, {"quantity": "activation energy of that mover's dilute flux in the easiest direction less the perfect crystal's, in eV (with the segregation energy counted)", "methods_and_checks": ["r²SCAN forms and saddles in the DFT code, from a learned potential's search, with the other methods as single points on those structures, scaled to their own lattices. They're at 0 K, with one defect in a small periodic cell. Each activation energy counts from the lowest state in its own cell, so a boundary that binds the mover can have a higher one than the crystal and still carry more. H, B, C, N and O were made to travel only as interstitials. This sort missed its lab check, of activation energies in metals. Differences between guests in one metal were off by 0.41 eV, or 148% of their measured size. Differences between metals' self-diffusion were off by 0.50 eV, or 54% of their measured size. Most guests' measurements are of the triple product, which includes segregation, and were compared with the route's top over the guest in the perfect crystal. The median of three of our higher-energy boundaries stood for a polycrystal. Each was taken in its easiest direction, though a real polycrystal needs the harder ones too."], "members": [{"member": "Σ11 (113)[1-10] symmetric tilt boundary", "r²SCAN": -0.44, "PBEsol": -0.59, "RPBE": -0.4}, {"member": "Σ5 (310)[001] symmetric tilt boundary", "r²SCAN": -1.17, "PBEsol": -1.41, "RPBE": -0.93}, {"member": "Σ5 (210)[001] symmetric tilt boundary", "note": "For Cl in place of Ag, with one Ag vacancy, at the boundary: in this narrow cell it can travel through its periodic image, by a closed row of displaced atoms or by leaving a part of itself behind, which is no lone defect's route. Such forms, and the hops whose proposed paths do so, were set aside. For Cl in place of Ag, with one Ag vacancy, at the boundary: its highest hop along [1-20] moves 3 atoms at once, by 6.5 Å in all, in a cell only 8.2 Å wide, so its barrier may depend on that width. For Cl as an interstitial, or on a site beside an interstitial Ag atom, at the boundary: in this narrow cell it can travel through its periodic image, by a closed row of displaced atoms or by leaving a part of itself behind, which is no lone defect's route. Such forms, and the hops whose proposed paths do so, were set aside. ", "r²SCAN": -1.12, "PBEsol": -1.34, "RPBE": -0.98}], "agreement": {"margin": 0.05, "all methods": {"on_each_member's_sign": {"agree": 3, "disagree": 0}, "on_each_pair's_order": {"agree": 2, "disagree": 0, "too_close_to_tell": 1}}, "PBEsol against r²SCAN": {"on_each_member's_sign": {"agree": 3, "disagree": 0}, "on_each_pair's_order": {"agree": 2, "disagree": 0, "too_close_to_tell": 1}, "mean_difference": -0.203, "mean_absolute_difference_as_percent_of_the_mean_size": 22.3, "mean_absolute_difference_in_changes_between_members_as_percent_of_their_mean_size": 12.3}, "RPBE against r²SCAN": {"on_each_member's_sign": {"agree": 3, "disagree": 0}, "on_each_pair's_order": {"agree": 2, "disagree": 0, "too_close_to_tell": 1}, "mean_difference": 0.14, "mean_absolute_difference_as_percent_of_the_mean_size": 15.4, "mean_absolute_difference_in_changes_between_members_as_percent_of_their_mean_size": 27.4}}}]}